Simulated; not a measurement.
{"formula": "LaAl4Cm3O12", "space_group": "R32", "property": "effective masses", "method": {"name": "r²SCAN without spin–orbit coupling or phonons, as the bare bands' conductivity masses, averaged over each edge's carriers at 300 K", "program": "The DFT code and BoltzTraP2 26.3.1", "known_error": "We have no test on magnets or on bands as narrow as its electrons', whose masses depend strongly on the functional, and whose real carriers often hop as small polarons."}, "notes": ["A carrier's mass is the harmonic mean over directions.", "The distance to the next band is the least at one k-point, among the states within 0.1 eV of the edge.", "A density-of-states mass is that of one band with both spins which would hold as many carriers.", "The moments are held in their order, which a real crystal may have lost at 300 K. Another order, even of nearly the same energy, can halve or double a heavy mass.", "The calculated cell is nearly 4 copies of a smaller one. That folds the bands, so the next band can be the same one, brought from another wavevector.", "In reality an actinide's 5f bands are much changed by spin–orbit coupling and by correlation, which are left out, so the figures for any edge that is made of them are only a rough guide.", "The remaining notes are on the crystal's structure and ground state.", "Nearly all the compounds of Cm from which the hull is built are copies of like elements' compounds, so a missing competing phase is likelier than usual.", "The gap in r²SCAN is typically 20 to 30% too narrow, by our tests.", "With spin–orbit coupling a gap in r²SCAN is usually too narrow, so it needn't be nearer the real one than the gap without.", "r²SCAN can choose the wrong magnetic order, or give one to a crystal that really has none."], "caution": "The crystal's structure or ground state is in some doubt; see the notes after the results.", "values": {"electron_mass_mₑ": 24, "electron_masses_by_direction_mₑ": {"in the ab plane": 28, "along c": 18}, "electron_density_of_states_mass_mₑ": 21, "effective_density_of_conduction_states_at_300_K_per_cm3": 2.3e+21, "distance_to_the_next_conduction_band_of_its_spin_eV": 0.0, "distance_to_the_conduction_bottom_of_the_other_spin_eV": 0.14, "hole_mass_mₑ": 2.0, "hole_masses_by_direction_mₑ": {"in the ab plane": 1.7, "along c": 2.8}, "hole_density_of_states_mass_mₑ": 3.9, "effective_density_of_valence_states_at_300_K_per_cm3": 1.9e+20, "distance_to_the_next_valence_band_of_its_spin_eV": 0.0, "distance_to_the_valence_top_of_the_other_spin_eV": 0.03}, "structure": {"cell": {"a": 5.342, "c": 25.882}, "sites": [["La", "3a", 0, 0, 0], ["Al", "6c", 0, 0, 0.1253], ["Al", "6c", 0, 0, 0.3753], ["Cm", "3b", 0, 0, 0.5], ["Cm", "6c", 0, 0, 0.2496], ["O", "9d", 0.4581, 0, 0], ["O", "9e", 0.4455, 0, 0.5], ["O", "18f", 0.0013, 0.5542, 0.2494]], "relaxed_in": "r²SCAN", "starting_structure": "a guess, made by putting other elements into another crystal's structure, with its cell estimated from like compounds, by learned potentials and a fit to DFT's volumes"}, "ground_state": {"method": "r²SCAN", "program": "dft", "energy_above_hull_meV_per_atom": 3, "magnetic_order": "ferrimagnetic", "kind_of_order_is_decided_in_this_method": false}, "notes_on_the_results": {"notes": ["The remaining notes are on the crystal's structure and ground state.", "The magnetic order is undecided, since the lowest states are too close to rank with confidence."]}, "run_times": {"this_property": ["r²SCAN single point with band energies, 7 runs (20 atoms, 196 k-points, spin-polarised): from 37 s (bands at 2 k-points) to 3.4 min (bands at 320 k-points) on 16 vCPUs, summing to 11 min.", "BoltzTraP2, band interpolation and Boltzmann transport (20 atoms, 28 bands, 480 irreducible k-points): 26 s on 4 vCPUs (AMD EPYC).", "Together these used 3.0 vCPU-hours."]}}